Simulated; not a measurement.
{"material": "F-43m BP(110) on P4₂/nmc HfO₂(100)", "family": "junctions of semiconductors and insulators", "design": {"substrate": "HfO2 P4_2/nmc", "film": "BP", "fit": 1}, "method": "One abrupt interface between two stoichiometric slabs in vacuum, at 0 K, with the film strained to the substrate. Indices are on the axes of each space group's standard setting. Each crystal was relaxed beforehand in r²SCAN+rVV10 in VASP. The learned potential PET-MAD ranked its faces and endings, and with D3 chose the arrangement, and but for magnetic metals and some other magnets set the film's thinning and inner displacements and each slab's far face, which DFT holds as they are. r²SCAN+rVV10 in our DFT code (PAW, 480 eV, dipole correction) relaxed up to 6 Å on each side of the interface, and the same atoms of each slab alone, for up to three pairs of endings. The values are those of the pair with the highest work of separation less the cost of its two cuts, which is the potential's less what the bare slabs gain in DFT. Band edges are those of the unstrained bulk crystals in HSE06, plus any spin–orbit shift from r²SCAN in VASP, lined up by the atoms' potentials in each slab's middle, and followed to the interface along any field there.", "check_against_measurements": {"summary": "The valence offsets were compared with published measurements on 103 pairs, whatever face was measured, and the conduction offsets on 40, many of them derived from measured gaps. They were 0.91 and 0.93 eV off (root mean square). Half of the valence offsets were within 0.38 eV, but 19 missed by over 1 eV, and the worst by 3.9 eV. Sorted afterwards, those with a face that is said to be made neutral by a partly filled plane, or with a warning of a field, did no better than predicting no change, and those with a gap of over 6 eV were about 1.2 eV off. The work and the dipole are unchecked. About a fifth of the library was added after this comparison: most of its magnets, ordered alloys and semimetals, every crystal of over 24 atoms, and those with Pr, Nd or a noble gas.", "properties": {"valence offset": {"bar": "missed, with a mean error in a change of 0.92 eV, against a bar of 0.35 and 1.76 for predicting no change", "least_change_taken_as_resolved": "0.95 eV"}, "conduction offset": {"bar": "missed, with a mean error in a change of 0.70 eV, against a bar of 0.35 and 1.42 for predicting no change", "least_change_taken_as_resolved": "0.95 eV"}}}, "known_limit": "Our DFT code often warns that a k-mesh, which is shifted off Γ, lacks the crystal's symmetry. For 107 bulk crystals with that warning, the HSE06 gaps were within 0.1 eV of VASP's. Its effect on the slabs is untested.", "warnings": ["Nothing tests how far the two crystals would react in time, or whether this interface could be grown. Other faces, endings or oxygen contents can give very different values."], "caution": "Some of these results are doubtful; see the notes after them.", "substrate": {"formula": "HfO2", "space_group": "P4_2/nmc", "lattice_lengths_A": [3.564, 3.564, 5.152], "face": "(100)", "cells_in_the_ending": 1, "outer_planes_before_relaxing": "HfO₂, HfO₂ at 1.8 Å", "on_the_relaxed_bare_face": "each element's outermost atom lies at a depth of 0.0 Å for O and 0.3 Å for Hf", "hse06_gap_eV": 6.3, "r2scan_rvv10_gap_without_spin_orbit_coupling_eV": 5.16, "spin_orbit_coupling_included": true, "bare_ionisation_energy_eV": 7.18, "bare_electron_affinity_eV": 0.88}, "film": {"formula": "BP", "space_group": "F-43m", "lattice_lengths_A": [4.527, 4.527, 4.527], "face": "(110)", "cells_in_the_ending": 1, "outer_planes_before_relaxing": "BP, BP at 1.6 Å", "on_the_relaxed_bare_face": "each element's outermost atom lies at a depth of 0.0 Å for P and 0.5 Å for B", "note": "The lattice lengths are the unstrained crystal's, and the bare levels the strained film's.", "hse06_gap_eV": 1.95, "r2scan_rvv10_gap_without_spin_orbit_coupling_eV": 1.38, "spin_orbit_coupling_included": false, "bare_ionisation_energy_eV": 5.88, "bare_electron_affinity_eV": 3.93}, "fit": "4 cells of BP(110) on 3 of HfO₂(100), with [1-10] along [011], in 55.1 Å² and 211 atoms; the film is strained by −1.4% and −3.6% in the plane and +1.0% along its normal", "values": {"valence_offset_eV": 3.81, "conduction_offset_eV": -0.54, "work_of_separation_J_per_m2": 1.24, "shortest_distance_across_A": 1.42, "interface_dipole_eV": 2.51, "alignment": "straddling (type I), with the lower conduction edge in BP and the higher valence edge in BP"}, "standard_errors": {}, "definitions": {"valence_offset_eV": "The film's valence edge less the substrate's.", "conduction_offset_eV": "The film's conduction edge less the substrate's.", "work_of_separation_J_per_m2": "The energy to part the interface into two relaxed slabs, with the film still strained.", "shortest_distance_across_A": "The shortest distance between an atom of the substrate and one of the film.", "interface_dipole_eV": "How far joining raises the film's levels against the substrate's, from where a common vacuum level puts them."}, "search": ["the learned potential PET-MAD, with D3's dispersion, relaxed 32 placings, and has a work of separation of 1.35 J/m² for this one", "HfO₂ ends, before relaxing and in one cell of its face, in HfO₂, HfO₂ at 1.8 Å", "BP ends, before relaxing and in one cell of its face, in BP, BP at 1.6 Å"], "other_endings": [], "bonding": "shortest distance across 1.42 Å (B–O, the film's atom first); contacts within 1.17 times their covalent radii and 0.7 Å of both atoms' shortest: B–O 3.6 per nm² at 1.42–1.44 Å, P–Hf 7.3 per nm² at 2.72–3.29 Å, B–Hf 1.8 per nm² at 2.92 Å", "structure": {"cell_A": [[3.564, 5.152, 0.0], [-7.128, 5.152, 0.0], [0.0, 0.0, 56.0]], "symbols": "Hf O O Hf O O Hf O O Hf O O Hf O O Hf O O Hf O O Hf O O Hf O O Hf O O Hf O O Hf O O Hf O O Hf O O Hf O O Hf O O Hf O O Hf O O Hf O O Hf O O Hf O O Hf O O Hf O O Hf O O Hf O O Hf O O Hf O O Hf O O Hf O O Hf O O Hf O O Hf O O Hf O O B P B P B P B P B P B P B P B P B P B P B P B P B P B P B P B P B P B P B P B P B P B P B P B P B P B P B P B P B P B P B P B P B P B P B P B P B P B P B P B P B P B P B P B P B P B P B P B P B P B P B P B P B P B P B P B P", "substrate_atoms": 99, "positions_from_the_learned_potential_A": [[-3.56, 7.2, 7.46], [-1.78, 6.06, 7.12], [-1.78, 8.49, 7.18], [-1.78, 4.68, 8.72], [-3.56, 5.85, 8.97], [-3.57, 8.47, 9.02], [-3.56, 7.67, 10.95], [-1.78, 6.72, 10.94], [-5.35, 4.14, 10.78], [-1.78, 5.15, 12.62], [-3.56, 6.19, 12.62], [-3.56, 8.77, 12.62], [-3.56, 7.73, 14.4], [-1.78, 6.69, 14.4], [-5.35, 4.11, 14.4], [-1.78, 5.15, 16.19], [-3.56, 6.19, 16.19], [-3.56, 8.77, 16.19], [-3.56, 7.73, 17.97], [-1.78, 6.69, 17.97], [-5.35, 4.11, 17.97], [-1.78, 5.15, 19.75], [-3.56, 6.19, 19.75], [-3.56, 8.77, 19.75], [-3.69, 7.67, 21.48], [-1.83, 6.67, 21.62], [-5.05, 4.1, 21.55], [-1.78, 5.22, 23.2], [-3.75, 6.33, 23.37], [-3.46, 8.94, 23.06], [-3.44, 7.72, 24.89], [-1.79, 6.38, 24.88], [-1.83, 8.99, 25.08], [-0.0, 2.05, 7.46], [-5.35, 6.06, 7.12], [1.78, 3.34, 7.18], [-5.35, 4.68, 8.72], [0.0, 0.69, 8.97], [-0.0, 3.31, 9.02], [0.0, 2.52, 10.95], [-5.35, 6.72, 10.94], [1.78, 4.14, 10.78], [-5.35, 5.15, 12.62], [0.0, 1.04, 12.62], [0.0, 3.61, 12.62], [0.0, 2.58, 14.4], [-5.35, 6.69, 14.4], [1.78, 4.11, 14.4], [-5.35, 5.15, 16.19], [0.0, 1.04, 16.19], [0.0, 3.61, 16.19], [0.0, 2.58, 17.97], [-5.35, 6.69, 17.97], [1.78, 4.11, 17.97], [-5.35, 5.15, 19.75], [0.0, 1.04, 19.75], [0.0, 3.61, 19.75], [0.0, 2.68, 21.53], [-5.44, 6.65, 21.51], [1.64, 4.12, 21.64], [-5.28, 4.94, 23.34], [0.26, 1.03, 23.8], [-0.47, 3.61, 23.43], [-0.03, 2.66, 25.19], [-4.0, 6.77, 26.47], [1.82, 3.55, 24.72], [-0.0, 7.2, 7.46], [1.78, 6.06, 7.12], [-1.78, 3.34, 7.18], [1.78, 4.68, 8.72], [0.0, 5.85, 8.97], [-3.57, 3.31, 9.02], [0.0, 7.67, 10.95], [-1.78, 1.57, 10.94], [-1.78, 4.14, 10.78], [1.78, 5.15, 12.62], [-0.0, 6.19, 12.62], [-3.56, 3.61, 12.62], [-3.56, 2.58, 14.4], [-1.78, 1.54, 14.4], [-1.78, 4.11, 14.4], [1.78, 5.15, 16.19], [-0.0, 6.19, 16.19], [-3.56, 3.61, 16.19], [-3.56, 2.58, 17.97], [-1.78, 1.54, 17.97], [-1.78, 4.11, 17.97], [1.78, 5.15, 19.75], [-0.0, 6.19, 19.75], [-3.56, 3.61, 19.75], [-3.49, 2.58, 21.55], [-1.64, 1.49, 21.68], [-1.86, 4.06, 21.46], [1.96, 5.24, 23.47], [0.07, 6.19, 23.25], [-3.37, 3.7, 23.52], [-0.19, 7.54, 25.14], [-1.86, 1.62, 25.1], [-0.49, 4.1, 26.37], [-0.38, 2.17, 48.38], [1.52, 6.57, 48.88], [0.74, 7.19, 47.11], [0.73, 1.38, 47.08], [-0.16, 2.03, 45.45], [1.61, 6.54, 45.47], [0.74, 7.18, 43.85], [0.72, 1.39, 43.85], [-0.15, 2.03, 42.23], [1.61, 6.54, 42.23], [0.74, 7.18, 40.61], [0.72, 1.39, 40.61], [-0.15, 2.03, 39.0], [1.61, 6.54, 39.0], [0.74, 7.18, 37.38], [0.72, 1.39, 37.38], [-0.15, 2.03, 35.77], [1.61, 6.54, 35.76], [0.74, 7.18, 34.15], [0.72, 1.39, 34.15], [-0.15, 2.04, 32.53], [1.61, 6.54, 32.55], [0.74, 7.19, 30.95], [0.73, 1.4, 30.92], [-0.13, 2.06, 29.3], [1.66, 6.53, 29.37], [-2.97, 2.15, 28.05], [0.66, 1.42, 27.6], [-3.95, 4.74, 48.38], [-2.04, 9.15, 48.88], [-2.83, 9.76, 47.11], [-2.84, 3.96, 47.08], [-3.72, 4.61, 45.45], [-1.96, 9.12, 45.47], [-2.83, 9.76, 43.85], [-2.85, 3.96, 43.85], [-3.72, 4.61, 42.23], [-1.95, 9.12, 42.23], [-2.83, 9.76, 40.61], [-2.85, 3.96, 40.61], [-3.72, 4.61, 39.0], [-1.95, 9.12, 39.0], [-2.83, 9.76, 37.38], [-2.85, 3.96, 37.38], [-3.72, 4.61, 35.77], [-1.95, 9.12, 35.76], [-2.83, 9.76, 34.15], [-2.85, 3.96, 34.15], [-3.72, 4.61, 32.53], [-1.95, 9.12, 32.54], [-2.83, 9.76, 30.93], [-2.85, 3.97, 30.91], [-3.72, 4.6, 29.26], [-1.94, 9.12, 29.31], [-3.04, 9.89, 27.99], [-2.91, 3.95, 27.55], [1.4, 4.74, 48.38], [-0.26, 4.0, 48.88], [-1.05, 4.61, 47.11], [2.51, 3.96, 47.08], [1.63, 4.61, 45.45], [-0.18, 3.97, 45.47], [-1.05, 4.61, 43.85], [2.5, 3.96, 43.85], [1.63, 4.61, 42.23], [-0.17, 3.96, 42.23], [-1.05, 4.61, 40.61], [2.5, 3.96, 40.61], [1.63, 4.61, 39.0], [-0.17, 3.96, 39.0], [-1.05, 4.61, 37.38], [2.5, 3.96, 37.38], [1.63, 4.61, 35.77], [-0.17, 3.96, 35.76], [-1.05, 4.61, 34.15], [2.5, 3.96, 34.15], [1.63, 4.61, 32.54], [-0.18, 3.97, 32.53], [-1.05, 4.61, 30.9], [2.5, 3.96, 30.94], [1.61, 4.62, 29.34], [-0.19, 3.98, 29.27], [-1.07, 4.6, 27.58], [2.44, 3.99, 27.7], [-2.16, 7.32, 48.38], [-3.82, 6.57, 48.88], [-4.61, 7.19, 47.11], [-1.06, 6.53, 47.08], [-1.94, 7.19, 45.45], [-3.74, 6.54, 45.47], [-4.61, 7.18, 43.85], [-1.06, 6.54, 43.85], [-1.94, 7.18, 42.23], [-3.74, 6.54, 42.23], [-4.61, 7.18, 40.61], [-1.06, 6.54, 40.61], [-1.94, 7.18, 39.0], [-3.74, 6.54, 39.0], [-4.61, 7.18, 37.38], [-1.06, 6.54, 37.38], [-1.94, 7.18, 35.77], [-3.74, 6.54, 35.76], [-4.61, 7.18, 34.15], [-1.06, 6.54, 34.15], [-1.93, 7.19, 32.53], [-3.73, 6.54, 32.54], [-4.59, 7.18, 30.92], [-1.06, 6.55, 30.92], [-1.94, 7.19, 29.29], [-3.73, 6.53, 29.29], [-4.63, 7.18, 27.69], [-1.05, 6.57, 27.63]], "relaxed_positions_A": [[-3.56, 7.2, 7.46], [-1.78, 6.06, 7.12], [-1.78, 8.49, 7.18], [-1.78, 4.68, 8.72], [-3.56, 5.85, 8.97], [-3.57, 8.47, 9.02], [-3.56, 7.67, 10.95], [-1.78, 6.72, 10.94], [-5.35, 4.14, 10.78], [-1.78, 5.15, 12.62], [-3.56, 6.19, 12.62], [-3.56, 8.77, 12.62], [-3.56, 7.73, 14.4], [-1.78, 6.69, 14.4], [-5.35, 4.11, 14.4], [-1.78, 5.15, 16.19], [-3.56, 6.19, 16.19], [-3.56, 8.77, 16.19], [-3.56, 7.73, 17.97], [-1.78, 6.69, 17.97], [-5.35, 4.11, 17.97], [-1.78, 5.15, 19.75], [-3.56, 6.19, 19.75], [-3.56, 8.77, 19.75], [-3.72, 7.69, 21.5], [-1.86, 6.73, 21.59], [-5.03, 4.15, 21.55], [-1.78, 5.28, 23.19], [-3.75, 6.36, 23.39], [-3.44, 8.96, 23.06], [-3.43, 7.78, 24.91], [-1.68, 6.56, 24.78], [-1.89, 9.13, 25.14], [-0.0, 2.05, 7.46], [-5.35, 6.06, 7.12], [1.78, 3.34, 7.18], [-5.35, 4.68, 8.72], [0.0, 0.69, 8.97], [-0.0, 3.31, 9.02], [0.0, 2.52, 10.95], [-5.35, 6.72, 10.94], [1.78, 4.14, 10.78], [-5.35, 5.15, 12.62], [0.0, 1.04, 12.62], [0.0, 3.61, 12.62], [0.0, 2.58, 14.4], [-5.35, 6.69, 14.4], [1.78, 4.11, 14.4], [-5.35, 5.15, 16.19], [0.0, 1.04, 16.19], [0.0, 3.61, 16.19], [0.0, 2.58, 17.97], [-5.35, 6.69, 17.97], [1.78, 4.11, 17.97], [-5.35, 5.15, 19.75], [0.0, 1.04, 19.75], [0.0, 3.61, 19.75], [-0.01, 2.72, 21.59], [-5.46, 6.67, 21.52], [1.67, 4.13, 21.62], [-5.3, 4.99, 23.35], [0.22, 1.07, 23.75], [-0.53, 3.62, 23.44], [-0.07, 2.66, 25.2], [-3.97, 6.77, 26.46], [1.79, 3.54, 24.64], [-0.0, 7.2, 7.46], [1.78, 6.06, 7.12], [-1.78, 3.34, 7.18], [1.78, 4.68, 8.72], [0.0, 5.85, 8.97], [-3.57, 3.31, 9.02], [0.0, 7.67, 10.95], [-1.78, 1.57, 10.94], [-1.78, 4.14, 10.78], [1.78, 5.15, 12.62], [0.0, 6.19, 12.62], [-3.56, 3.61, 12.62], [-3.56, 2.58, 14.4], [-1.78, 1.54, 14.4], [-1.78, 4.11, 14.4], [1.78, 5.15, 16.19], [0.0, 6.19, 16.19], [-3.56, 3.61, 16.19], [-3.56, 2.58, 17.97], [-1.78, 1.54, 17.97], [-1.78, 4.11, 17.97], [1.78, 5.15, 19.75], [0.0, 6.19, 19.75], [-3.56, 3.61, 19.75], [-3.5, 2.58, 21.6], [-1.63, 1.54, 21.61], [-1.87, 4.11, 21.46], [1.91, 5.26, 23.46], [0.08, 6.07, 23.0], [-3.41, 3.71, 23.54], [-0.2, 7.77, 25.33], [-1.96, 1.68, 25.04], [-0.54, 4.1, 26.36], [-0.35, 2.17, 48.41], [1.55, 6.57, 48.91], [0.77, 7.19, 47.13], [0.75, 1.38, 47.1], [-0.13, 2.03, 45.47], [1.64, 6.54, 45.5], [0.77, 7.18, 43.87], [0.75, 1.39, 43.87], [-0.13, 2.03, 42.26], [1.64, 6.54, 42.26], [0.77, 7.18, 40.64], [0.75, 1.39, 40.64], [-0.13, 2.03, 39.02], [1.64, 6.54, 39.02], [0.77, 7.18, 37.41], [0.75, 1.39, 37.41], [-0.13, 2.03, 35.79], [1.64, 6.54, 35.79], [0.77, 7.18, 34.17], [0.75, 1.39, 34.17], [-0.12, 2.04, 32.55], [1.65, 6.54, 32.57], [0.76, 7.19, 30.99], [0.76, 1.4, 30.93], [-0.12, 2.06, 29.31], [1.68, 6.53, 29.4], [-2.96, 2.14, 28.1], [0.68, 1.42, 27.6], [-3.92, 4.74, 48.41], [-2.01, 9.15, 48.91], [-2.8, 9.76, 47.13], [-2.81, 3.96, 47.1], [-3.69, 4.61, 45.47], [-1.93, 9.12, 45.5], [-2.8, 9.76, 43.87], [-2.82, 3.96, 43.87], [-3.69, 4.61, 42.26], [-1.93, 9.12, 42.26], [-2.8, 9.76, 40.64], [-2.82, 3.96, 40.64], [-3.69, 4.61, 39.02], [-1.93, 9.12, 39.02], [-2.8, 9.76, 37.41], [-2.82, 3.96, 37.41], [-3.69, 4.61, 35.79], [-1.93, 9.12, 35.79], [-2.8, 9.76, 34.17], [-2.82, 3.96, 34.17], [-3.69, 4.61, 32.56], [-1.92, 9.12, 32.56], [-2.81, 9.77, 30.97], [-2.82, 3.97, 30.93], [-3.72, 4.61, 29.32], [-1.94, 9.12, 29.34], [-3.04, 9.89, 28.01], [-2.92, 3.97, 27.59], [1.43, 4.74, 48.41], [-0.23, 4.0, 48.91], [-1.02, 4.61, 47.13], [2.54, 3.96, 47.1], [1.66, 4.61, 45.47], [-0.15, 3.97, 45.5], [-1.02, 4.61, 43.87], [2.53, 3.96, 43.87], [1.66, 4.61, 42.26], [-0.14, 3.96, 42.26], [-1.02, 4.61, 40.64], [2.53, 3.96, 40.64], [1.66, 4.61, 39.02], [-0.14, 3.96, 39.02], [-1.02, 4.61, 37.41], [2.53, 3.96, 37.41], [1.66, 4.61, 35.79], [-0.14, 3.96, 35.79], [-1.02, 4.61, 34.17], [2.53, 3.96, 34.17], [1.65, 4.6, 32.56], [-0.15, 3.97, 32.55], [-1.02, 4.61, 30.92], [2.52, 3.96, 30.94], [1.64, 4.62, 29.34], [-0.17, 3.99, 29.27], [-1.07, 4.61, 27.58], [2.43, 4.02, 27.62], [-2.14, 7.32, 48.41], [-3.79, 6.57, 48.91], [-4.58, 7.19, 47.13], [-1.03, 6.53, 47.1], [-1.91, 7.19, 45.47], [-3.71, 6.54, 45.5], [-4.58, 7.18, 43.87], [-1.03, 6.54, 43.87], [-1.91, 7.18, 42.26], [-3.71, 6.54, 42.26], [-4.58, 7.18, 40.64], [-1.03, 6.54, 40.64], [-1.91, 7.18, 39.02], [-3.71, 6.54, 39.02], [-4.58, 7.18, 37.41], [-1.03, 6.54, 37.41], [-1.91, 7.18, 35.79], [-3.71, 6.54, 35.79], [-4.58, 7.18, 34.17], [-1.03, 6.54, 34.17], [-1.91, 7.19, 32.56], [-3.71, 6.54, 32.56], [-4.57, 7.18, 30.94], [-1.04, 6.54, 30.94], [-1.92, 7.2, 29.33], [-3.72, 6.54, 29.29], [-4.6, 7.19, 27.68], [-1.06, 6.6, 27.63]], "largest_force_eV_per_A": 0.069}, "notes_on_the_results": {"warnings": ["Alone, the slab of BP has states deep in its gap, as a face that isn't fully reconstructed does. Its bare levels, the dipole and the work may therefore be far from a real surface's, and so may the line-up where the crystals hardly bond.", "The joined cell has rearranged, moving an atom of O in HfO₂ by 1.9 Å, and another search could end elsewhere.", "The crystals have begun to react or mix, and the values include that. These atoms have lost at least half of their shortest bonds to their own crystal, and are bonded to the other: 2 O of HfO₂ (from Hf to B)."]}, "run_times": ["structure search with the learned potential PET-MAD and D3 (211 atoms): 433 s on 16 vCPUs (AMD EPYC).", "r²SCAN+rVV10 potentials and edges of a bulk crystal in our DFT code, 2 runs (2 to 6 atoms): 4 to 6 s each on 16 vCPUs (AMD EPYC, Intel Xeon).", "HSE06 band edges of a bulk crystal in our DFT code, 2 runs (2 to 6 atoms): 7 s each on 16 vCPUs (AMD EPYC, Intel Xeon).", "r²SCAN+rVV10 relaxation of a slab in our DFT code, 3 runs (99 to 211 atoms): 66 to 1,124 s each on 16 vCPUs (AMD EPYC).", "r²SCAN+rVV10 single point of a slab in our DFT code, 3 runs (99 to 211 atoms): 45 to 347 s each on 16 vCPUs (AMD EPYC)."]}